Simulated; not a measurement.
{"formula": "FrCeCuS3", "space_group": "Cmcm", "property": "effective masses", "method": {"name": "r²SCAN+rVV10 without spin–orbit coupling or phonons, as the bare bands' conductivity masses, averaged over each edge's carriers at 300 K", "program": "The DFT code and BoltzTraP2 26.3.1"}, "notes": ["A carrier's mass is the harmonic mean over directions.", "The distance to the next band is the least at one k-point, among the states within 0.1 eV of the edge.", "A density-of-states mass gives the effective density of states at 300 K, and can lie under the conductivity mass where a band isn't parabolic.", "Spin–orbit coupling on its heavy atoms can change the masses markedly.", "Values are capped at 50 mₑ. A heavier mass is only rough, and the interpolation's noise can make it far too light.", "Coordinates of k are in the reciprocal axes of the conventional cell.", "The remaining notes are on the crystal's structure and ground state.", "Nearly all the compounds of Fr from which the hull is built are copies of like elements' compounds, so a missing competing phase is likelier than usual.", "r²SCAN leaves the 4f electron of trivalent Ce at the Fermi level, which can make an insulator a metal. A partly filled 4f shell has several states in r²SCAN, and a calculation can end in one that is up to 0.1 eV per atom above the lowest.", "r²SCAN+rVV10 puts Cu's and Ag's filled d levels too high, so such a compound's gap is typically 0.6 to 1.1 eV too narrow, and can close."], "caution": "Some of these results are doubtful; see the notes after them.", "values": {"electron_mass_mₑ": 28, "electron_masses_by_direction_mₑ": {"along a": 12, "along c": 44, "along b": "over 50"}, "electron_density_of_states_mass_mₑ": 16, "effective_density_of_conduction_states_at_300_K_per_cm3": 1.7e+21, "conduction_bottom_at": "zone-boundary point k = (0, 1, 0)", "distance_to_the_next_conduction_band_eV": 0.0, "hole_mass_mₑ": 2.0, "hole_masses_by_direction_mₑ": {"along a": 1.2, "along b": 2.4, "along c": 3.9}, "hole_density_of_states_mass_mₑ": 2.4, "effective_density_of_valence_states_at_300_K_per_cm3": 9.4e+19, "valence_top_at": "zone-boundary point k = (0, 1, 0)", "distance_to_the_next_valence_band_eV": 0.0}, "structure": {"cell": {"a": 4.033, "b": 15.43, "c": 10.421}, "sites": [["Fr", "4c", 0, 0.2608, 0.25], ["Ce", "4a", 0, 0, 0], ["Cu", "4c", 0, 0.5348, 0.25], ["S", "4c", 0, 0.9506, 0.25], ["S", "8f", 0, 0.3878, 0.562]], "relaxed_in": "r²SCAN+rVV10", "starting_structure": "a guess, made by putting other elements into another crystal's structure, with its cell estimated from like compounds, by learned potentials and a fit to DFT's volumes"}, "ground_state": {"method": "r²SCAN+rVV10", "program": "dft", "energy_above_hull_meV_per_atom": 0, "magnetic_order": "none"}, "notes_on_the_results": {"notes": ["Electrons, whose edge lies at the zone-boundary point k = (0, 1, 0): 12.0 mₑ along a, 43.5 along c and 780 along b, with a harmonic mean of 27.9. Their density-of-states mass, with all bands and valleys, is 16.4 mₑ. At the edge's own wavevector, the next band lies 0.04 eV higher. Among the states within 0.1 eV of the edge, that vertical distance falls to zero.", "HSE06 puts the conduction bottom at zone-boundary point k = (0.5, 0.5, 0), so the electrons' masses may differ from these.", "The gap of these bands, 0.84 eV, is well under HSE06's with spin–orbit coupling, 1.67, so their edges may be other states than the real ones, or have other shapes.", "The conduction band may be cerium's 4f, which r²SCAN misplaces.", "The remaining notes are on the crystal's structure and ground state.", "Its Ce comes out tetravalent, with no moment, which is doubtful in a compound without N, O, F or Cl: in our tests Ce was trivalent in all 30 such compounds that had a gap and a measured structure, though most of their formulas ask for that. So the real crystal, if it exists, may have moments on Ce, and then a narrower gap or none, whatever the method's usual error."], "on_the_method": {"known_error": "We have no test on bands as narrow as its electrons', whose masses depend strongly on the functional, and whose real carriers often hop as small polarons."}}, "run_times": {"this_property": ["r²SCAN+rVV10 single point with band energies, 6 runs (12 atoms, 80 k-points): from 52 s (bands at 42 k-points) to 84 s (bands at 214 k-points) on 16 vCPUs (Intel Xeon), summing to 6.8 min.", "r²SCAN+rVV10 single point with band energies (12 atoms, 80 k-points, bands at 1 k-point): 2.0 min on 4 vCPUs (Intel Xeon).", "BoltzTraP2, band interpolation and Boltzmann transport (12 atoms, 19 bands, 522 irreducible k-points): 17 s on 4 vCPUs (AMD EPYC).", "Together these used 2.0 vCPU-hours."]}}